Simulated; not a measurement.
{"series": "Selective deposition: Al(iBu)₃ [triisobutylaluminium] on a layer of BuSH [butanethiol] on each surface", "what_changes": "the surface", "about": "These values are gathered from the members' own records, and the series may have further members that aren't given here. A pair of members is compared in the methods that have both. The methods disagree on it if two put it in opposite orders, each by more than any stated margin, and it's otherwise too close to tell if one is within that margin. Signs are counted likewise. A percentage is null where the mean size is within the margin. Agreement between methods doesn't show that they're right.", "quantities": [{"quantity": "the whole precursor's adsorption energy on the full layer, in eV", "methods_and_checks": ["Plane-wave PAW DFT on slabs in the DFT code. Learned potentials proposed the structures, r²SCAN+rVV10 converged them, and any other method is a single point on those. Energies have no zero-point terms. Each member has the fastest of its searched reactions, by transition-state theory at 250 °C and 10 Pa, so the sort can change along the series. A product can fall back until its by-product leaves, or until a further step uses it up, which is assumed to take a second. An H atom that splits off an arriving molecule on a metal is assumed not to return. The layer is one packing in a small periodic cell, on an ideal slab, and a missing molecule repeats in every cell. A real layer has a range of gaps, and boundaries and dirt, and can spread aside to make room. A co-reactant can also change it, as by hydrolysing a silane's remaining ligands. So these numbers don't say whether a real film grows. No barrier in a layer has been checked against a measurement. Forty cases on layers were searched again, from another seed and with twice the effort. In r²SCAN+rVV10, 76 bound states moved by 0.06 eV on average (5% of the binding), and three were lower by 0.2 to 0.9 eV. 126 reactions' tops moved by 0.15 eV (13% of their mean distance from the gas's level): 12 were lower by 0.2 to 1.3 eV, and 14 higher by 0.2 to 1.0. So the fastest rate at 250 °C moved over a hundredfold on 17 of 75 faces. Both searches share their potentials and their rules for sites, and can miss the same path. These are calculated steps on ideal slabs, and no forecast of whether or where a film grows, even where the methods agree. A rule that we built on such steps called 22 of 50 published cases of selective deposition rightly (44%), where always saying “no selectivity” gets 25."], "members": [{"member": "bare Mo(110)", "r²SCAN+rVV10": -0.7, "rev-vdW-DF2": -0.62, "optB88-vdW": -0.95}, {"member": "bare Ru(0001)", "r²SCAN+rVV10": -0.7, "rev-vdW-DF2": -0.61, "optB88-vdW": -0.98}, {"member": "bare W(110)", "r²SCAN+rVV10": -0.54, "rev-vdW-DF2": -0.49, "optB88-vdW": -0.77}]}, {"quantity": "the energy of the fastest reaction's top on the full layer, from the reactants, in eV"}, {"quantity": "the whole precursor's adsorption energy on the layer with one molecule missing, in eV", "methods_and_checks": ["Plane-wave PAW DFT on slabs in the DFT code. Learned potentials proposed the structures, r²SCAN+rVV10 converged them, and any other method is a single point on those. Energies have no zero-point terms. Each member has the fastest of its searched reactions, by transition-state theory at 250 °C and 10 Pa, so the sort can change along the series. A product can fall back until its by-product leaves, or until a further step uses it up, which is assumed to take a second. An H atom that splits off an arriving molecule on a metal is assumed not to return. The layer is one packing in a small periodic cell, on an ideal slab, and a missing molecule repeats in every cell. A real layer has a range of gaps, and boundaries and dirt, and can spread aside to make room. A co-reactant can also change it, as by hydrolysing a silane's remaining ligands. So these numbers don't say whether a real film grows. No barrier in a layer has been checked against a measurement. Forty cases on layers were searched again, from another seed and with twice the effort. In r²SCAN+rVV10, 76 bound states moved by 0.06 eV on average (5% of the binding), and three were lower by 0.2 to 0.9 eV. 126 reactions' tops moved by 0.15 eV (13% of their mean distance from the gas's level): 12 were lower by 0.2 to 1.3 eV, and 14 higher by 0.2 to 1.0. So the fastest rate at 250 °C moved over a hundredfold on 17 of 75 faces. Both searches share their potentials and their rules for sites, and can miss the same path. These are calculated steps on ideal slabs, and no forecast of whether or where a film grows, even where the methods agree. A rule that we built on such steps called 22 of 50 published cases of selective deposition rightly (44%), where always saying “no selectivity” gets 25."], "members": [{"member": "bare Mo(110)", "r²SCAN+rVV10": -0.65, "rev-vdW-DF2": -0.64, "optB88-vdW": -0.99}, {"member": "bare Ru(0001)", "r²SCAN+rVV10": -0.79, "rev-vdW-DF2": -0.69, "optB88-vdW": -1.16}, {"member": "bare W(110)", "r²SCAN+rVV10": -0.72, "rev-vdW-DF2": -0.65, "optB88-vdW": -1.01}]}, {"quantity": "the energy of the fastest reaction's top on the layer with one molecule missing, from the reactants, in eV"}]}